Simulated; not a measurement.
{"subject": "Segregation of Sc to the Σ17 (530)[001] symmetric tilt boundary of Mo (bcc)", "series": ["Guests at the Σ17 (530)[001] symmetric tilt boundary of Mo (bcc), in which the guest changes", "Sc at the grain boundaries of Mo (bcc), in which the boundary changes", "Sc at the Σ17 (530)[001] symmetric tilt boundary of bcc metals, in which the host changes"], "method": "Plane-wave PAW r²SCAN, at a cutoff of 450 eV, with no spin–orbit coupling, zero-point energy or entropy. The periodic cell has 144 sites and one guest for every 0.87 nm² of the boundary, 9.5 Å from its images. Its size is fixed, and its second boundary, whose atoms are held, is 13.2 Å away. The learned potential PET-MAD proposed forms at the boundary from 22 starts. r²SCAN relaxed 7 of those forms, mostly the likeliest to be lowest. The perfect crystal, in a cell of 128 sites, was searched likewise. The starts had the guest both on sites and in holes, and an atom that it replaces goes to the perfect crystal. A guest beside a vacancy wasn't tried, and a large one may lie lower there. Relaxations ran to 0.015 eV/Å, looser than the program's default, on 4 k-points with a Gaussian smearing of 0.25 eV. Each energy is a single point on 25 k-points, at a smearing of 0.15 eV, with a search for lower electronic states, extrapolated to no smearing. In those the program solves a few k-points and interpolates to the rest, which isn't its default, and the search's trials take a coarser mesh. The other cells' meshes are about as dense. The other methods are such single points on r²SCAN's lowest structures, scaled to their own volume of Mo: PBEsol (300 eV, lengths × 0.9932) and RPBE (300 eV, lengths × 1.008). Neighbours are an element's atoms up to 1.25 times as far as its nearest. A segregation energy is a form's energy less that of the guest's lowest form in the perfect crystal, so a negative one means that the boundary binds it. Whether the guest would dissolve or precipitate isn't tested.", "known_errors": "In our tests on 14 cases in metals, twice the area moved the lowest segregation energy by 0.04 eV on average (6% of the mean size, and at most 0.20 eV), and the change in the work of separation by 0.05 eV on average (5% of the mean size, and at most 0.39 eV). Harder searches on other potentials found a form over 0.05 eV lower, in the bulk or at the boundary, in none of 40 random cases, and on the faces in 1 of 40.", "lab_check": "This sort missed its lab check, of segregation energies in metals. Differences between guests' enthalpies in one metal were off by 0.43 eV, or 139% of their measured size. The median of three of our higher-energy boundaries stood for a polycrystal. Ours is the lowest site's energy at 0 K, while a measurement is made hot, and averages over many sites.", "clean_boundary": {"method": "r²SCAN", "crystal": "bcc", "sigma": 17, "disorientation_deg": 28.07, "energy_J_m2": 2.053, "excess_volume_A": 0.22, "work_of_separation_J_m2": 4.55, "roomiest_hole_radius_A": 2.0, "roomiest_hole_radius_in_the_bulk_A": 1.76, "repeat_in_coincidence_cells": 1, "found_by": "A search of 2,924 trials on interatomic potentials, ranked by the learned PET-MAD, varied the grains' slide, the boundary's number of atoms and its repeat, at the crystal's composition. r²SCAN relaxed the lowest candidates, and this is the lowest of those that ended soundly, or the simplest that ties with it."}, "in_the_perfect_crystal": [{"form": "in place of Mo", "r²SCAN": {"site_without_the_guest": {"neighbours": "14 Mo at a mean 2.91 Å", "Voronoi_volume_A3": 15.6}, "guest_to_neighbours_A": {"Mo": [2.78, 2.78, 2.78, 2.78, 2.78, 2.78, 2.78, 2.78, 3.15, 3.15, 3.15, 3.15, 3.15, 3.15]}, "guest_Voronoi_volume_A3": 16.3, "largest_move_of_the_host_A": 0.05, "guest_Bader_charge_e": 1.36}}], "at_the_boundary": [{"form": "in place of Mo, 0.7 Å from the plane (the roomiest site)", "such_places_per_nm2": 6.91, "r²SCAN": {"site_without_the_guest": {"neighbours": "13 Mo at a mean 2.99 Å", "Voronoi_volume_A3": 17.6}, "guest_to_neighbours_A": {"Mo": [2.74, 2.81, 2.82, 2.89, 2.91, 2.93, 3.13, 3.14, 3.18, 3.2, 3.21, 3.27, 3.39, 3.42]}, "guest_Voronoi_volume_A3": 18.7, "largest_move_of_the_host_A": 0.14, "guest_Bader_charge_e": 1.43, "segregation_energy_eV": -0.48}}, {"form": "in place of Mo, 1.9 Å from the plane", "such_places_per_nm2": 6.91, "r²SCAN": {"site_without_the_guest": {"neighbours": "14 Mo at a mean 2.96 Å", "Voronoi_volume_A3": 16.7}, "guest_off_that_site_A": 0.34, "guest_to_neighbours_A": {"Mo": [2.71, 2.79, 2.87, 2.89, 2.91, 2.92, 2.98, 3.1, 3.11, 3.16, 3.22, 3.25, 3.38]}, "guest_Voronoi_volume_A3": 18.5, "largest_move_of_the_host_A": 0.3, "guest_Bader_charge_e": 1.42, "segregation_energy_eV": -0.33}}, {"form": "in place of Mo, 3.0 Å from the plane", "such_places_per_nm2": 6.91, "r²SCAN": {"site_without_the_guest": {"neighbours": "14 Mo at a mean 2.93 Å", "Voronoi_volume_A3": 16.2}, "guest_to_neighbours_A": {"Mo": [2.74, 2.79, 2.8, 2.84, 2.86, 2.92, 2.95, 3.01, 3.01, 3.14, 3.15, 3.16, 3.25, 3.26]}, "guest_Voronoi_volume_A3": 17.5, "largest_move_of_the_host_A": 0.37, "guest_Bader_charge_e": 1.41, "segregation_energy_eV": -0.25}}, {"form": "in place of Mo, 2.6 Å from the plane", "such_places_per_nm2": 6.91, "r²SCAN": {"site_without_the_guest": {"neighbours": "12 Mo at a mean 2.85 Å", "Voronoi_volume_A3": 15.5}, "guest_to_neighbours_A": {"Mo": [2.57, 2.71, 2.72, 2.78, 2.79, 2.81, 2.84, 2.9, 3.12, 3.14, 3.14, 3.14]}, "guest_Voronoi_volume_A3": 16.3, "largest_move_of_the_host_A": 0.11, "guest_Bader_charge_e": 1.31, "segregation_energy_eV": 0.23}}, {"form": "in place of Mo, 3.6 Å from the plane", "such_places_per_nm2": 6.91, "r²SCAN": {"site_without_the_guest": {"neighbours": "13 Mo at a mean 2.88 Å", "Voronoi_volume_A3": 15.5}, "guest_to_neighbours_A": {"Mo": [2.62, 2.73, 2.76, 2.78, 2.78, 2.79, 2.8, 2.82, 3.12, 3.14, 3.14, 3.14, 3.2]}, "guest_Voronoi_volume_A3": 16.2, "largest_move_of_the_host_A": 0.08, "guest_Bader_charge_e": 1.33, "segregation_energy_eV": 0.25}}, {"form": "in place of Mo, 0.5 Å from the plane", "such_places_per_nm2": 6.91, "r²SCAN": {"site_without_the_guest": {"neighbours": "8 Mo at a mean 2.73 Å", "Voronoi_volume_A3": 15.9}, "guest_to_neighbours_A": {"Mo": [2.52, 2.57, 2.79, 2.79, 2.83, 2.88, 2.91, 3.0, 3.09]}, "guest_Voronoi_volume_A3": 16.8, "largest_move_of_the_host_A": 0.21, "guest_Bader_charge_e": 1.28, "segregation_energy_eV": 0.29}}, {"form": "in place of Mo, 1.6 Å from the plane (the tightest site)", "such_places_per_nm2": 6.91, "r²SCAN": {"site_without_the_guest": {"neighbours": "8 Mo at a mean 2.71 Å", "Voronoi_volume_A3": 15.4}, "guest_to_neighbours_A": {"Mo": [2.5, 2.66, 2.74, 2.75, 2.79, 2.8, 2.91, 3.08, 3.09, 3.1]}, "guest_Voronoi_volume_A3": 16.3, "largest_move_of_the_host_A": 0.19, "guest_Bader_charge_e": 1.28, "segregation_energy_eV": 0.35}}], "lowest_form": {"segregation_energy_eV": {"r²SCAN": -0.48, "PBEsol": -0.39, "RPBE": -0.45}, "agreement": "The methods agree on the sign. In r²SCAN, PBEsol and RPBE the boundary binds the guest. They span 0.09 eV, or 19% of the largest."}, "cohesion": {"method": "The cell is parted at the weakest cut that was found for the clean boundary (others may be as weak) by 13 Å of vacuum, with a dipole correction, and relaxed. The change in the work of separation is the guest's energy on the faces less that in its lowest form at the boundary (Rice and Wang's measure), so a positive one strengthens it and a negative one embrittles it. This is ideal brittle parting, with no plasticity, and it matters only as far as the guest gathers there. r²SCAN relaxed 4 of the potential's forms on the faces.", "lab_check": "This sort passed its lab check, of the sign of a guest's effect on cohesion in metals. Most of those measurements are loose, and the size of the change is unchecked.", "with_the_guest_in_its_lowest_form_on_or_just_under_either_face": {"form": "in place of Mo, 0.4 Å beyond the outermost plane of a face", "r²SCAN": {"site_without_the_guest": {"neighbours": "7 Mo at a mean 2.79 Å"}, "guest_off_that_site_A": 0.45, "guest_to_neighbours_A": {"Mo": [2.84, 2.84, 2.89, 2.89, 3.16, 3.17, 3.22, 3.29]}, "largest_move_of_the_host_A": 0.1, "guest_Bader_charge_e": 1.31, "change_in_work_function_eV": -0.28, "segregation_energy_eV": -1.7}, "change_in_work_of_separation_eV_per_guest": {"r²SCAN": -1.22, "PBEsol": -1.3, "RPBE": -1.11}, "at_this_coverage": {"r²SCAN": {"J_m2": -0.23, "percent_of_the_clean_work": -4.9}}, "agreement": "The methods agree on the sign. In r²SCAN, PBEsol and RPBE it lowers the work of separation of the boundary. They span 0.19 eV, or 15% of the largest."}, "with_the_guest_left_where_that_cut_finds_it": {"form": "in place of Mo, in the outermost plane of a face", "r²SCAN": {"site_without_the_guest": {"neighbours": "10 Mo at a mean 2.84 Å"}, "guest_off_that_site_A": 0.35, "guest_to_neighbours_A": {"Mo": [2.89, 2.89, 2.92, 2.92, 2.96, 2.97, 3.18, 3.18, 3.25, 3.32]}, "largest_move_of_the_host_A": 0.4, "guest_Bader_charge_e": 1.37, "change_in_work_function_eV": -0.14, "segregation_energy_eV": -0.96}, "change_in_work_of_separation_eV_per_guest": {"r²SCAN": -0.48, "PBEsol": -0.53, "RPBE": -0.45}, "at_this_coverage": {"r²SCAN": {"J_m2": -0.09, "percent_of_the_clean_work": -1.9}}, "agreement": "The methods agree on the sign. In r²SCAN, PBEsol and RPBE it lowers the work of this parting, which isn't the easiest. They span 0.08 eV, or 15% of the largest."}}, "structure": {"about": "The lowest form at the boundary, relaxed in r²SCAN, in Å, from the guest outwards. The boundary is normal to z.", "cell": [[9.452, 0.0, 0.0], [4.726, 9.186, 0.0], [0.0, 0.0, 26.369]], "atoms": "Sc 0.00 0.00 0.00; Mo 1.14 -2.23 -1.10; Mo -0.89 -2.44 1.09; Mo 1.52 2.37 0.04; Mo -1.27 0.31 2.58; Mo -1.67 2.38 0.02; Mo 1.34 0.57 -2.54; Mo 3.13 0.10 -0.12; Mo -2.06 -2.14 -1.04; Mo -1.85 0.56 -2.52; Mo 1.94 0.32 2.53; Mo -3.21 0.12 -0.17; Mo 0.29 2.44 2.16; Mo 2.28 -2.28 1.06; Mo -0.25 2.73 -2.05; Mo -0.35 -1.56 -3.11; Mo 0.51 -1.83 3.12; Mo -2.85 2.42 2.16; Mo 2.81 -1.57 -3.11; Mo 2.90 2.74 -2.05; Mo -2.64 -1.86 3.16; Mo -0.45 -4.31 -1.42; Mo -4.00 -2.28 1.07; Mo 0.78 -4.53 1.21; Mo 3.46 2.44 2.16; Mo 0.42 0.83 4.74; Mo -0.32 1.11 -4.70; Mo -3.49 -1.57 -3.11; Mo -4.39 0.29 2.49; Mo 4.46 0.55 -2.51; Mo 3.66 -1.85 3.13; Mo 4.66 2.29 0.01; Mo -2.40 -4.51 1.21; Mo -1.16 3.03 4.21; Mo 1.23 -3.77 -3.66; Mo 1.25 3.28 -4.17; Mo 1.25 -1.05 -5.26; Mo -2.72 0.82 4.73; Mo -1.06 -4.05 3.62; Mo -1.12 -1.33 5.27; Mo 2.00 3.03 4.20; Mo -1.92 -3.76 -3.63; Mo 2.83 1.11 -4.69; Mo -1.90 3.28 -4.17; Mo -1.90 -1.05 -5.25; Mo -5.19 -2.13 -1.06; Mo -3.59 -4.27 -1.41; Mo 2.03 -1.33 5.25; Mo 2.08 -4.04 3.59; Mo -3.47 1.11 -4.70; Mo 3.58 0.82 4.72; Mo -0.33 -3.21 -5.78; Mo 0.46 -3.49 5.79; Mo -4.22 -4.04 3.59; Mo 4.40 3.27 -4.17; Mo -4.27 -1.33 5.25; Mo 6.04 2.76 -2.06; Mo -1.13 1.38 6.87; Mo 1.25 1.65 -6.86; Mo 2.82 -3.21 -5.78; Mo -5.53 -4.49 1.19; Mo 0.45 3.55 6.34; Mo -2.69 -3.49 5.80; Mo -5.07 -3.77 -3.63; Mo 2.02 1.38 6.87; Mo 5.15 3.02 4.20; Mo -1.90 1.65 -6.85; Mo -5.05 -1.05 -5.25; Mo -0.32 3.82 -6.33; Mo -0.34 -0.51 -7.41; Mo -3.48 -3.21 -5.78; Mo 0.46 -0.78 7.42; Mo -2.70 3.54 6.34; Mo 2.83 3.81 -6.33; Mo -2.70 -0.78 7.42; Mo 2.82 -0.50 -7.41; Mo 3.60 3.54 6.35; Mo -6.74 -4.28 -1.41; Mo -3.49 -0.50 -7.41; Mo 3.61 -0.78 7.42; Mo 4.40 1.65 -6.86; Mo 1.24 -2.67 -7.95; Mo -1.12 -2.95 7.95; Mo -1.91 -2.67 -7.95; Mo 5.17 1.38 6.87; Mo 2.03 -2.95 7.95; Mo -5.84 -3.48 5.79; Mo 0.45 1.93 9.04; Mo -0.30 2.17 -9.00; Mo -4.27 -2.95 7.95; Mo -1.13 4.09 8.50; Mo 5.98 3.81 -6.34; Mo 1.27 4.37 -8.47; Mo -1.10 -0.22 9.56; Mo -2.70 1.92 9.04; Mo 2.02 4.09 8.50; Mo 1.18 0.05 -9.60; Mo 2.85 2.17 -9.00; Mo -1.88 4.37 -8.47; Mo 2.05 -0.22 9.56; Mo -5.06 -2.67 -7.95; Mo -1.97 0.05 -9.60; Mo -3.45 2.17 -9.00; Mo 3.60 1.92 9.03; Mo -0.40 -2.14 -10.06; Mo 0.48 -2.42 10.09; Mo -4.25 -0.22 9.56; Mo 4.42 4.38 -8.47; Mo 4.33 0.05 -9.61; Mo 2.75 -2.14 -10.06; Mo -2.67 -2.42 10.09; Mo 5.17 4.09 8.50; Mo -3.55 -2.14 -10.06; Mo 1.39 2.75 -11.03; Mo -1.19 2.45 11.15; Mo -1.76 2.75 -11.03; Mo 1.96 2.45 11.15; Mo 1.35 -4.29 -10.69; Mo -1.80 -4.29 -10.69; Mo -1.18 -4.54 10.69; Mo 1.97 -4.54 10.69; Mo 0.56 0.30 11.78; Mo -5.82 -2.42 10.09; Mo -0.64 0.52 -11.99; Mo -2.59 0.30 11.78; Mo 4.54 2.75 -11.03; Mo 2.51 0.52 -11.99; Mo 0.98 -1.69 -12.12; Mo -0.97 -1.84 12.12; Mo 3.71 0.30 11.78; Mo -4.33 -4.54 10.69; Mo -2.17 -1.69 -12.12; Mo 2.18 -1.84 12.12; Mo 5.11 2.45 11.15; Mo -4.95 -4.29 -10.69; Mo -3.79 0.52 -11.99; Mo -4.12 -1.84 12.12; Mo -5.32 -1.69 -12.12; Mo 0.20 2.91 -13.16; Mo 0.15 -4.08 13.08; Mo -2.96 2.91 -13.16; Mo 3.35 2.91 -13.16; Mo -3.00 -4.08 13.08; Mo -6.15 -4.08 13.08"}, "run_times": ["relaxations with the learned potential PET-MAD, which propose the guest's sites, 3 runs (128 to 144 atoms): 81 to 108 s each on 16 vCPUs (AMD EPYC, Intel Xeon).", "r²SCAN relaxation, 13 runs (128 to 144 atoms): 177 to 1,985 s each on 8 vCPUs (AMD EPYC, Intel Xeon).", "r²SCAN single point, with a search for lower electronic states, in the DFT code, 9 runs (128 to 144 atoms): 340 to 1,774 s each on 16 vCPUs (AMD EPYC, AMD EPYC 9755, Intel Xeon).", "r²SCAN single point, with a search for lower electronic states, in the DFT code, 2 runs (128 to 144 atoms): 33 to 78 s each on one H200.", "PBEsol stresses of the perfect crystal, for its lattice, in the DFT code (1 atoms): 5 s on 16 vCPUs (AMD EPYC).", "PBEsol single point, with a search for lower electronic states, in the DFT code, 3 runs (128 to 144 atoms): 24 to 28 s each on one H200.", "PBEsol single point, with a search for lower electronic states, in the DFT code (128 atoms): 144 s on 16 vCPUs (AMD EPYC).", "RPBE stresses of the perfect crystal, for its lattice, in the DFT code (1 atoms): 4 s on 16 vCPUs (AMD EPYC).", "RPBE single point, with a search for lower electronic states, in the DFT code, 3 runs (128 to 144 atoms): 20 to 32 s each on one H200.", "RPBE single point, with a search for lower electronic states, in the DFT code (128 atoms): 100 s on 16 vCPUs (AMD EPYC).", "PBEsol single point, with a search for lower electronic states, in the DFT code, 3 runs (144 atoms): 30 to 31 s each on one H100.", "RPBE single point, with a search for lower electronic states, in the DFT code, 3 runs (144 atoms): 24 to 34 s each on one H100.", "r²SCAN relaxation, in which at least one calculation stopped for want of memory: 581 s on 8 vCPUs (AMD EPYC).", "r²SCAN relaxation (144 atoms): 20 s on one H200.", "r²SCAN relaxation, 4 runs (144 to 145 atoms): 479 to 705 s each on 16 vCPUs (AMD EPYC, Intel Xeon).", "r²SCAN relaxation (144 atoms): 22 s on one H100.", "r²SCAN single point, with a search for lower electronic states, in the DFT code, 2 runs (144 atoms): 93 to 141 s each on one H100."]}